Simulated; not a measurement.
{"formula": "Ni8IrS8", "space_group": "Fm-3m", "property": "orbital make-up of the electronic states", "method": {"name": "r²SCAN, with Löwdin's projections of the states", "program": "our DFT code", "known_error": "In our tests on 61 crystals, our DFT code and VASP agreed within 0.05 eV on a centre and 1 point on a share nine times in ten, but another choice of orbitals often changes a share by 10 to 60% of itself, and typically moves a centre by 0.1 eV, or by 0.3 for an early metal's d and 0.7 for a metal's p."}, "notes": ["Our DFT code projects the states on free atoms' orbitals, made orthogonal by Löwdin's method, and our own script averages over energy, so counts and shares are approximate.", "A shell's centre is the mean energy of the middle 80% of its filled states, over all its element's atoms, and its marks are the means around their 10% and 90% points. Its count includes its share of the bonds, so a formally empty shell has one too.", "Energies are from the Fermi level, and states are counted down to −12 eV, or −17 for S 3p. A shell may have gaps between its marks, so its centre is a mean and needn't be a level. Weight in a distant band can pull a mark far out, and the centre too.", "Densities of states are of both spins, and are converged to about 5%, except beside narrow peaks and in dips. Those at the Fermi level are averaged over about 0.1 eV, so beside a steep edge they take in its tail.", "The rest of the states lies in shells that aren't named, such as most elements' outer s, or in no orbital, as between the atoms. Most metals' empty p shells aren't projected on, so their neighbours' counts and shares take in part of that weight.", "These states are calculated without spin–orbit coupling, which would split Ir 5d."], "caution": "The crystal's structure or ground state is in some doubt; see the notes after the results.", "structure": {"cell": {"a": 9.971}, "sites": [["Ni", "32f", 0.3731, 0.3731, 0.3731], ["Ir", "4a", 0, 0, 0], ["S", "8c", 0.25, 0.25, 0.25], ["S", "24e", 0.2409, 0, 0]], "relaxed_in": "r²SCAN", "starting_structure": "a guess, made by putting other elements into another crystal's structure, and relaxing or resizing it with learned potentials"}, "values": {"filled_shells": {"Ni 3d": {"electrons_per_atom": 8.8, "centre_eV": -2.51, "lower_mark_eV": -5.1, "upper_mark_eV": -1.0}, "Ir 5d": {"electrons_per_atom": 7.6, "centre_eV": -3.9, "lower_mark_eV": -7.2, "upper_mark_eV": -2.1}, "S 3p": {"electrons_per_atom": 4.6, "centre_eV": -5.46, "lower_mark_eV": -7.4, "upper_mark_eV": -1.7}}, "states_at_the_fermi_level_per_eV_per_atom": 0.67, "mean_states_per_eV_per_atom_in_ranges_from_the_fermi_level": {"−1.5 to 0 eV": 0.68, "−0.3 to 0 eV": 0.73, "0 to 0.3 eV": 0.72, "0 to 1.5 eV": 0.56}, "shares_at_the_fermi_level_percent": {"Ni 3d": 57, "S 3p": 34, "Ir 5d": 3, "the rest": 5}, "states_at_the_fermi_level_per_eV_per_atom_of_its_element": {"Ni 3d": 0.81, "Ir 5d": 0.39, "S 3p": 0.49}}, "ground_state": {"method": "r²SCAN", "program": "our DFT code", "energy_above_hull_meV_per_atom": 0, "magnetic_order": "ferromagnetic", "kind_of_order_is_decided_in_this_method": false}, "notes_on_the_results": {"notes": ["Within 1.5 eV of the Fermi level the density of states, per eV and atom and averaged over about 0.1 eV, is highest (1.60) at the lower end of that range. Within 1.5 eV of the Fermi level it is lowest (0.14) at +1.40 eV.", "The remaining notes are on the crystal's structure and ground state.", "The magnetic order is undecided, since the lowest states are too close to rank with confidence. DFT often gives a metal weak moments that the real one lacks, so this one's may not be real."]}, "run_times": {"this_property": ["Our DFT code, r²SCAN single point with density of states (17 atoms, 6×6×6 k-mesh, 12×12×12 k-mesh for the density of states, spin-polarised): 36 s on 16 vCPUs (AMD EPYC)."]}}